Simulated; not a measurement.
{"material": "I4mm Pb₂ZrTiO₆(110) [perovskite (100)] on Pm-3m KMgF₃(100)", "family": "junctions of semiconductors and insulators", "design": {"substrate": "KMgF3", "film": "Pb2ZrTiO6", "fit": 1}, "method": "One abrupt interface between two stoichiometric slabs in vacuum, at 0 K, with the film strained to the substrate. The bulk runs that line the slabs up are on that build too, but HSE06's edges are from an earlier one, and keep the places that they have there against the middle of r²SCAN+rVV10's gap. Indices are on the axes of each space group's standard setting. Each crystal was relaxed beforehand in r²SCAN+rVV10 in VASP. The learned potential PET-MAD ranked its faces and endings, and with D3 chose the arrangement, and but for magnetic metals and some other magnets set the film's thinning and inner displacements and each slab's far face, which DFT at first holds as they are. On earlier builds of our DFT code (PAW, 480 eV, dipole correction), r²SCAN+rVV10 first relaxed up to 6 Å on each side of the interface, and the same atoms of each slab alone, for up to three pairs of endings. The reported pair is the one that then had the highest work of separation less the cost of its two cuts, which is the potential's less what the bare slabs gain in DFT. Our DFT code's own optimiser moved every atom of the film, in the joined cell and alone, and the substrate's outer layers in the joined cell. The bare substrate stayed as it was. Band edges are those of the unstrained bulk crystals in HSE06, plus any spin–orbit shift, lined up by the atoms' potentials in each slab's middle, and followed to the interface along any field there. The spin–orbit shifts of Pb₂ZrTiO₆ are HSE06's own, on that build. They're how far the whole zone's edges move, against the mean potential, when the coupling is turned on.", "check_against_measurements": {"summary": "The valence offsets were compared with published measurements on 103 pairs, whatever face was measured, and the conduction offsets on 40, many of them derived from measured gaps. They were 0.91 and 0.93 eV off (root mean square). Half of the valence offsets were within 0.38 eV, but 19 missed by over 1 eV, and the worst by 3.9 eV. Sorted afterwards, those with a face that is said to be made neutral by a partly filled plane, or with a warning of a field, did no better than predicting no change, and those with a gap of over 6 eV were about 1.2 eV off. The work and the dipole are unchecked. About a fifth of the library was added after this comparison: most of its magnets, ordered alloys and semimetals, every crystal of over 24 atoms, and those with Pr, Nd or a noble gas.", "properties": {"valence offset": {"bar": "missed, with a mean error in a change of 0.92 eV, against a bar of 0.35 and 1.76 for predicting no change", "least_change_taken_as_resolved": "0.95 eV"}, "conduction offset": {"bar": "missed, with a mean error in a change of 0.70 eV, against a bar of 0.35 and 1.42 for predicting no change", "least_change_taken_as_resolved": "0.95 eV"}}}, "known_limit": "Our DFT code often warns that a k-mesh, which is shifted off Γ, lacks the crystal's symmetry. For 107 bulk crystals with that warning, the HSE06 gaps were within 0.1 eV of VASP's. Its effect on the slabs is untested.", "warnings": ["Pb₂ZrTiO₆ is a small ordered cell, which stands for a crystal whose mixed atoms are usually disordered. Its gap and band edges may differ from a random one's by a few tenths of an eV.", "Nothing tests how far the two crystals would react in time, or whether this interface could be grown. Other faces, endings or oxygen contents can give very different values."], "caution": "Some of these results are doubtful; see the notes after them.", "substrate": {"formula": "KMgF3", "space_group": "Pm-3m", "lattice_lengths_A": [3.95, 3.95, 3.95], "face": "(100)", "cells_in_the_ending": 1, "outer_planes_before_relaxing": "KF, MgF₂ at 2.0 Å", "on_the_relaxed_bare_face": "each element's outermost atom lies at a depth of 0.0 Å for F, 0.1 Å for K and 2.0 Å for Mg", "hse06_gap_eV": 9.8, "r2scan_rvv10_gap_without_spin_orbit_coupling_eV": 8.41, "spin_orbit_coupling_included": false, "bare_ionisation_energy_eV": 8.07, "bare_electron_affinity_eV": -1.73}, "film": {"formula": "Pb2ZrTiO6", "space_group": "I4mm", "lattice_lengths_A": [5.683, 5.683, 8.287], "face": "(110)", "cells_in_the_ending": 1, "outer_planes_before_relaxing": "ZrTiO₄, Pb₂O₂ at 2.0 Å", "on_the_relaxed_bare_face": "each element's outermost atom lies at a depth of 0.0 Å for O, 0.2 Å for Zr, 0.3 Å for Ti and 2.0 Å for Pb", "note": "The lattice lengths are the unstrained crystal's, and the bare levels the strained film's.", "hse06_gap_eV": 3.11, "r2scan_rvv10_gap_without_spin_orbit_coupling_eV": 2.58, "spin_orbit_coupling_included": true, "bare_ionisation_energy_eV": 5.93, "bare_electron_affinity_eV": 2.82}, "fit": "1 cell of Pb₂ZrTiO₆(110) on 2 of KMgF₃(100), with [1-1-1] along [011], in 31.2 Å² and 100 atoms; the film is strained by −1.7% and −4.7% in the plane, and started at +4.1% along its normal", "values": {"valence_offset_eV": 3.77, "conduction_offset_eV": -2.92, "work_of_separation_J_per_m2": 1.56, "shortest_distance_across_A": 2.15, "interface_dipole_eV": 1.63, "alignment": "straddling (type I), with the lower conduction edge in Pb₂ZrTiO₆ and the higher valence edge in Pb₂ZrTiO₆"}, "standard_errors": {}, "definitions": {"valence_offset_eV": "The film's valence edge less the substrate's.", "conduction_offset_eV": "The film's conduction edge less the substrate's.", "work_of_separation_J_per_m2": "The energy to part the interface into two relaxed slabs, with the film still strained.", "shortest_distance_across_A": "The shortest distance between an atom of the substrate and one of the film.", "interface_dipole_eV": "How far joining raises the film's levels against the substrate's, from where a common vacuum level puts them."}, "search": ["the learned potential PET-MAD, with D3's dispersion, relaxed 32 placings of 4 pairs of endings, and has a work of separation of 1.63 J/m² for this one", "KMgF₃ ends, before relaxing and in one cell of its face, in KF, MgF₂ at 2.0 Å", "Pb₂ZrTiO₆ ends, before relaxing and in one cell of its face, in ZrTiO₄, Pb₂O₂ at 2.0 Å", "Pb₂ZrTiO₆'s indices are on its ordered cell's axes, and its (110) is the (100) face of its parent perovskite"], "other_endings": ["ranked 0.06 J/m² behind, while the films were nearly rigid, was the pair with KMgF₃ ending in MgF₂, KF at 2.0 Å", "ranked 0.21 J/m² behind, while the films were nearly rigid, was the pair with KMgF₃ ending in MgF₂, KF at 2.0 Å and Pb₂ZrTiO₆ ending in Pb₂O₂, ZrTiO₄ at 2.1 Å", "only the first pair of endings had its film freed, so the others' values aren't given", "another pair of endings tied with the first, in that ranking or in the potential's alone"], "bonding": "shortest distance across 2.15 Å (Ti–F, the film's atom first); contacts within 1.17 times their covalent radii and 0.7 Å of both atoms' shortest: Ti–F 3.2 per nm² at 2.15 Å, Zr–F 3.2 per nm² at 2.18 Å, O–K 25.6 per nm² at 2.72–3.05 Å", "structure": {"cell_A": [[3.95, 3.95, 0.0], [-3.95, 3.95, 0.0], [0.0, 0.0, 53.76]], "symbols": "Mg F F K F Mg F F K F Mg F F K F Mg F F K F Mg F F K F Mg F F K F Mg F F K F Mg F F K F Mg F F K F Mg F F K F O Pb Pb O Zr Ti O O O O O Pb Pb O Zr Ti O O O O O Pb Pb O Zr Ti O O O O O Pb Pb O Zr Ti O O O O O Pb Pb O Zr Ti O O O O", "substrate_atoms": 50, "positions_from_the_learned_potential_A": [[1.97, 1.98, 7.56], [-0.0, 1.98, 7.45], [-1.98, 3.95, 7.45], [3.95, 3.95, 9.45], [1.97, 1.97, 9.5], [1.98, 1.98, 11.48], [-0.0, 1.97, 11.47], [-1.98, 3.95, 11.47], [0.0, 0.0, 13.46], [1.98, 1.98, 13.46], [1.98, 1.98, 15.44], [0.0, 1.98, 15.44], [-1.98, 3.95, 15.44], [0.0, 0.0, 17.41], [1.98, 1.98, 17.41], [1.98, 1.98, 19.39], [0.0, 1.98, 19.39], [-1.98, 3.95, 19.39], [0.0, 7.9, 21.4], [-1.97, 5.92, 21.36], [1.98, 1.98, 23.38], [-0.0, 1.97, 23.31], [-1.97, 3.95, 23.34], [-3.94, 3.95, 25.4], [1.95, 2.01, 25.34], [1.97, 5.93, 7.56], [-0.0, 5.93, 7.45], [1.97, 3.95, 7.45], [-0.0, 3.95, 9.45], [1.97, 5.92, 9.5], [-1.97, 1.98, 11.48], [-0.0, 5.92, 11.47], [1.97, 3.95, 11.47], [0.0, 3.95, 13.46], [-1.98, 1.98, 13.46], [-1.98, 1.98, 15.44], [0.0, 5.92, 15.44], [1.98, 3.95, 15.44], [0.0, 3.95, 17.41], [-1.98, 1.98, 17.41], [-1.98, 1.98, 19.39], [0.0, 5.92, 19.39], [1.98, 3.95, 19.39], [0.0, 3.95, 21.41], [-1.98, 1.98, 21.35], [-1.97, 1.97, 23.35], [0.0, 5.92, 23.34], [1.98, 3.95, 23.31], [0.01, 3.95, 25.41], [2.01, 5.89, 25.31], [1.49, 6.15, 46.1], [0.18, 4.27, 46.29], [-3.61, 4.2, 46.31], [-1.75, 5.52, 45.99], [-1.96, 2.0, 44.12], [-1.91, 5.93, 44.13], [-1.67, 3.96, 43.79], [1.44, 3.85, 44.25], [-0.11, 6.22, 43.8], [0.01, 1.43, 44.27], [1.72, 2.06, 42.07], [0.12, 0.12, 42.12], [0.1, 4.01, 42.11], [2.07, 5.74, 41.96], [-1.94, 5.95, 40.03], [-1.93, 1.99, 40.05], [2.05, 4.0, 39.71], [-2.17, 3.87, 39.84], [-0.06, 2.02, 39.73], [0.07, 5.72, 39.84], [1.86, 5.9, 37.82], [0.15, 4.11, 38.06], [0.11, 0.14, 38.07], [-1.95, 5.83, 37.71], [-1.94, 2.0, 35.85], [-1.93, 5.94, 35.87], [-1.9, 4.0, 35.53], [1.78, 3.87, 35.65], [-0.06, 5.97, 35.54], [0.07, 1.77, 35.65], [1.86, 1.95, 33.63], [0.15, 0.16, 33.87], [0.11, 4.08, 33.89], [2.0, 5.83, 33.53], [-1.94, 5.94, 31.61], [-1.95, 2.0, 31.62], [2.27, 4.0, 31.4], [-2.39, 3.86, 31.59], [-0.09, 2.26, 31.42], [0.05, 5.49, 31.61], [1.81, 6.0, 29.56], [0.11, 4.03, 29.56], [-3.86, 4.0, 29.53], [-1.9, 5.78, 29.46], [-1.95, 2.0, 27.54], [-1.93, 5.92, 27.57], [-1.96, 4.02, 27.34], [1.94, 3.87, 27.5], [-0.07, 5.94, 27.34], [0.08, 1.93, 27.47]], "relaxed_positions_A": [[1.97, 1.98, 7.56], [-0.0, 1.98, 7.45], [-1.98, 3.95, 7.45], [3.95, 3.95, 9.45], [1.97, 1.97, 9.5], [1.98, 1.98, 11.48], [-0.0, 1.97, 11.47], [-1.98, 3.95, 11.47], [0.0, 0.0, 13.46], [1.98, 1.98, 13.46], [1.98, 1.98, 15.44], [0.0, 1.98, 15.44], [-1.98, 3.95, 15.44], [0.0, 0.0, 17.41], [1.98, 1.98, 17.41], [1.98, 1.98, 19.39], [0.0, 1.98, 19.39], [-1.98, 3.95, 19.39], [0.0, 7.9, 21.37], [-1.97, 5.92, 21.37], [1.98, 1.98, 23.37], [0.0, 1.98, 23.35], [-1.97, 3.95, 23.36], [-3.93, 3.95, 25.34], [1.97, 1.99, 25.37], [1.97, 5.93, 7.56], [-0.0, 5.93, 7.45], [1.97, 3.95, 7.45], [-0.0, 3.95, 9.45], [1.97, 5.92, 9.5], [-1.97, 1.98, 11.48], [-0.0, 5.92, 11.47], [1.97, 3.95, 11.47], [0.0, 3.95, 13.46], [-1.98, 1.98, 13.46], [-1.98, 1.98, 15.44], [-0.0, 5.92, 15.44], [1.98, 3.95, 15.44], [0.0, 3.95, 17.41], [-1.98, 1.98, 17.41], [-1.98, 1.98, 19.39], [-0.0, 5.92, 19.39], [1.98, 3.95, 19.39], [0.0, 3.95, 21.37], [-1.97, 1.98, 21.36], [-1.97, 1.97, 23.33], [0.01, 5.92, 23.36], [1.99, 3.95, 23.34], [0.01, 3.95, 25.35], [1.99, 5.9, 25.32], [1.42, 6.11, 45.85], [0.11, 4.24, 46.0], [-3.67, 4.16, 46.03], [-1.82, 5.49, 45.76], [-2.01, 1.95, 43.83], [-1.98, 5.9, 43.87], [-1.73, 3.92, 43.62], [1.39, 3.81, 44.08], [-0.19, 6.19, 43.61], [-0.05, 1.4, 44.09], [1.64, 2.03, 41.86], [0.03, 0.06, 41.78], [0.02, 3.95, 41.77], [2.03, 5.68, 41.74], [-2.01, 5.92, 39.74], [-2.0, 1.95, 39.73], [2.19, 3.98, 39.6], [-2.32, 3.85, 39.85], [-0.12, 2.23, 39.62], [0.01, 5.6, 39.83], [1.79, 5.99, 37.74], [0.0, 4.0, 37.69], [0.04, -0.01, 37.68], [-1.94, 5.76, 37.63], [-1.98, 1.97, 35.63], [-1.98, 5.91, 35.65], [-1.68, 3.99, 35.54], [1.6, 3.86, 35.73], [-0.1, 6.24, 35.57], [0.03, 1.61, 35.7], [1.85, 2.04, 33.64], [0.01, 0.03, 33.58], [0.05, 3.94, 33.57], [2.01, 5.79, 33.52], [-1.96, 5.92, 31.55], [-1.96, 1.97, 31.54], [2.32, 4.0, 31.45], [-2.33, 3.87, 31.6], [-0.07, 2.31, 31.49], [0.06, 5.55, 31.57], [1.91, 5.97, 29.54], [0.04, 3.96, 29.42], [-3.91, 3.94, 29.4], [-1.94, 5.85, 29.43], [-1.96, 1.97, 27.49], [-1.95, 5.91, 27.52], [-1.78, 4.01, 27.39], [1.79, 3.88, 27.48], [-0.06, 6.11, 27.41], [0.07, 1.78, 27.46]], "largest_force_eV_per_A": 0.036}, "notes_on_the_results": {"warnings": ["In the joined cell, through much of the slab of Pb₂ZrTiO₆, some distances between neighbours have changed by about 0.4 Å beyond any strain, so it may no longer have the structure that is named.", "The film is thin, and has vacuum above it, so one under an electrode could keep more polarisation. Where the cell is wide enough, it may have lost its field by splitting into columns that are polarised in opposite directions, in a pattern that depends on the cell and can differ between the joined cell and the film alone. The comparison with measurements had nearly rigid films, and doesn't test a freed one.", "The pairs of endings were ranked with nearly rigid films, and another could come first if its film were freed too. The standard errors don't allow for that, or for a tie.", "The comparison with measurements had no search of the whole zone, and took every spin–orbit shift from r²SCAN, so it doesn't test how the edges of Pb₂ZrTiO₆ are found here."]}, "run_times": ["structure search with the learned potential PET-MAD and D3 (100 atoms): 254 s on 16 vCPUs (AMD EPYC).", "r²SCAN+rVV10 potentials and edges of a bulk crystal in our DFT code, 2 runs (5 to 10 atoms): 4 to 7 s each on 16 vCPUs (AMD EPYC).", "HSE06 band edges of a bulk crystal in our DFT code, 2 runs (5 to 10 atoms): 8 to 39 s each on 16 vCPUs (Intel Xeon).", "r²SCAN+rVV10 relaxation of a slab in our DFT code, 7 runs (50 to 100 atoms): 26 to 649 s each on 16 vCPUs (AMD EPYC, Intel Xeon).", "r²SCAN+rVV10 single point of a slab in our DFT code, 7 runs (50 to 100 atoms): 32 to 337 s each on 16 vCPUs (AMD EPYC, Intel Xeon).", "r²SCAN+rVV10 single point of a slab in our DFT code, 2 runs (100 atoms): 78 to 86 s each on 16 vCPUs (AMD EPYC, Intel Xeon).", "r²SCAN+rVV10 single point of a slab in our DFT code, 3 runs (50 atoms): 69 to 195 s each on 8 vCPUs (Intel Xeon).", "potentials and band edges of a bulk crystal in our DFT code, in r²SCAN+rVV10, 2 runs (5 to 10 atoms): 5 to 21 s each on 16 vCPUs (Intel Xeon).", "r²SCAN+rVV10 relaxation of a slab in our DFT code, by its own optimiser, 2 runs (50 to 100 atoms): 82 to 142 s each on 32 vCPUs (AMD EPYC).", "HSE06 band edges of KMgF₃, at listed points and over the zone, in our DFT code (5 atoms): 9 s on 16 vCPUs (AMD EPYC).", "HSE06 band edges of Pb₂ZrTiO₆, at listed points and over the zone, in our DFT code (10 atoms): 21 s on 16 vCPUs (AMD EPYC).", "HSE06 band edges of Pb₂ZrTiO₆ over the zone, without and with spin–orbit coupling, each started from r²SCAN, in our DFT code (10 atoms): 351 s on 16 vCPUs (Intel Xeon)."]}